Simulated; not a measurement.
{"material": "Cmc2₁ Sr₂Nb₂O₇(010) on F-43m ZnSe(110)", "family": "junctions of semiconductors and insulators", "design": {"substrate": "ZnSe", "film": "Sr2Nb2O7", "fit": 1}, "method": "One abrupt interface between two stoichiometric slabs in vacuum, at 0 K, with the film strained to the substrate. Indices are on the axes of each space group's standard setting. Each crystal was relaxed beforehand in r²SCAN+rVV10 in VASP. The learned potential PET-MAD ranked its faces and endings, and with D3 chose the arrangement, and but for magnetic metals and some other magnets set the film's thinning and inner displacements and each slab's far face, which DFT holds as they are. r²SCAN+rVV10 in our DFT code (PAW, 480 eV, dipole correction) relaxed up to 6 Å on each side of the interface, and the same atoms of each slab alone, for up to three pairs of endings. The values are those of the pair with the highest work of separation less the cost of its two cuts, which is the potential's less what the bare slabs gain in DFT. Band edges are those of the unstrained bulk crystals in HSE06, plus any spin–orbit shift from r²SCAN in VASP, lined up by the atoms' potentials in each slab's middle, and followed to the interface along any field there.", "check_against_measurements": {"summary": "The valence offsets were compared with published measurements on 103 pairs, whatever face was measured, and the conduction offsets on 40, many of them derived from measured gaps. They were 0.91 and 0.93 eV off (root mean square). Half of the valence offsets were within 0.38 eV, but 19 missed by over 1 eV, and the worst by 3.9 eV. Sorted afterwards, those with a face that is said to be made neutral by a partly filled plane, or with a warning of a field, did no better than predicting no change, and those with a gap of over 6 eV were about 1.2 eV off. The work and the dipole are unchecked. About a fifth of the library was added after this comparison: most of its magnets, ordered alloys and semimetals, every crystal of over 24 atoms, and those with Pr, Nd or a noble gas.", "properties": {"valence offset": {"bar": "missed, with a mean error in a change of 0.92 eV, against a bar of 0.35 and 1.76 for predicting no change", "least_change_taken_as_resolved": "0.95 eV"}, "conduction offset": {"bar": "missed, with a mean error in a change of 0.70 eV, against a bar of 0.35 and 1.42 for predicting no change", "least_change_taken_as_resolved": "0.95 eV"}}}, "known_limit": "Our DFT code often warns that a k-mesh, which is shifted off Γ, lacks the crystal's symmetry. For 107 bulk crystals with that warning, the HSE06 gaps were within 0.1 eV of VASP's. Its effect on the slabs is untested.", "warnings": ["Nothing tests how far the two crystals would react in time, or whether this interface could be grown. Other faces, endings or oxygen contents can give very different values."], "substrate": {"formula": "ZnSe", "space_group": "F-43m", "lattice_lengths_A": [5.645, 5.645, 5.645], "face": "(110)", "cells_in_the_ending": 1, "outer_planes_before_relaxing": "ZnSe, ZnSe at 2.0 Å", "on_the_relaxed_bare_face": "each element's outermost atom lies at a depth of 0.0 Å for Se and 0.6 Å for Zn", "hse06_gap_eV": 2.34, "r2scan_rvv10_gap_without_spin_orbit_coupling_eV": 1.87, "spin_orbit_coupling_included": true, "bare_ionisation_energy_eV": 6.18, "bare_electron_affinity_eV": 3.84}, "film": {"formula": "Sr2Nb2O7", "space_group": "Cmc2_1", "lattice_lengths_A": [3.961, 26.652, 5.713], "face": "(010)", "cells_in_the_ending": 1, "outer_planes_before_relaxing": "SrO, O at 0.4 Å, Nb at 1.4 Å, O at 1.7 Å", "on_the_relaxed_bare_face": "each element's outermost atom lies at a depth of 0.0 Å for O, 0.7 Å for Sr and 1.3 Å for Nb", "note": "The lattice lengths are the unstrained crystal's, and the bare levels the strained film's.", "hse06_gap_eV": 4.05, "r2scan_rvv10_gap_without_spin_orbit_coupling_eV": 3.18, "spin_orbit_coupling_included": true, "bare_ionisation_energy_eV": 7.66, "bare_electron_affinity_eV": 3.6}, "fit": "1 cell of Sr₂Nb₂O₇(010) on 1 of ZnSe(110), with [100] along [1-10], in 22.5 Å² and 64 atoms; the film is strained by +0.8% and −1.2% in the plane and +0.3% along its normal", "values": {"valence_offset_eV": -2.95, "conduction_offset_eV": -1.24, "work_of_separation_J_per_m2": 0.8, "shortest_distance_across_A": 2.08, "interface_dipole_eV": -1.47, "alignment": "staggered (type II), with the lower conduction edge in Sr₂Nb₂O₇ and the higher valence edge in ZnSe"}, "standard_errors": {}, "definitions": {"valence_offset_eV": "The film's valence edge less the substrate's.", "conduction_offset_eV": "The film's conduction edge less the substrate's.", "work_of_separation_J_per_m2": "The energy to part the interface into two relaxed slabs, with the film still strained.", "shortest_distance_across_A": "The shortest distance between an atom of the substrate and one of the film.", "interface_dipole_eV": "How far joining raises the film's levels against the substrate's, from where a common vacuum level puts them."}, "search": ["the learned potential PET-MAD, with D3's dispersion, relaxed 32 placings, and has a work of separation of 0.79 J/m² for this one", "ZnSe ends, before relaxing and in one cell of its face, in ZnSe, ZnSe at 2.0 Å", "Sr₂Nb₂O₇ ends, before relaxing and in one cell of its face, in SrO, O at 0.4 Å, Nb at 1.4 Å, O at 1.7 Å"], "other_endings": [], "bonding": "shortest distance across 2.08 Å (O–Zn, the film's atom first); contacts within 1.17 times their covalent radii and 0.7 Å of both atoms' shortest: O–Zn 4.4 per nm² at 2.08 Å, Sr–Se 4.4 per nm² at 3.09 Å", "structure": {"cell_A": [[3.991, 0.0, 0.0], [0.0, 5.645, 0.0], [0.0, 0.0, 60.48]], "symbols": "Zn Se Zn Se Zn Se Zn Se Zn Se Zn Se Zn Se Zn Se Zn Se Zn Se O Sr O Nb O O O Nb Sr O O O O Sr Nb O O O Nb O Sr O O Sr O Nb O O O Nb Sr O O O O Sr Nb O O O Nb O Sr O", "substrate_atoms": 20, "positions_from_the_learned_potential_A": [[1.99, 3.24, 8.47], [3.99, 4.36, 7.84], [0.0, 5.63, 9.9], [2.0, 1.41, 10.01], [2.0, 2.83, 12.0], [0.0, 4.25, 11.96], [0.0, 0.0, 13.97], [2.0, 1.41, 13.97], [2.0, 2.82, 15.97], [0.0, 4.23, 15.97], [0.0, 0.0, 17.97], [2.0, 1.41, 17.97], [2.0, 2.82, 19.96], [0.0, 4.23, 19.96], [0.0, 5.63, 21.98], [2.0, 1.4, 21.93], [2.0, 2.8, 23.92], [0.0, 4.22, 23.97], [0.0, 0.12, 25.86], [2.0, 1.47, 25.92], [2.0, 1.93, 52.64], [0.01, 0.58, 51.96], [2.0, 4.78, 52.26], [2.01, 3.22, 51.36], [0.01, 3.03, 51.0], [2.0, 1.26, 49.96], [2.0, 4.06, 49.4], [2.01, 0.14, 48.5], [0.01, 2.95, 48.36], [0.01, 0.03, 48.28], [2.0, 1.59, 47.17], [2.0, 4.41, 46.74], [0.0, 2.85, 45.64], [0.0, 0.15, 45.56], [2.0, 3.0, 45.4], [2.0, 1.24, 44.49], [2.0, 4.11, 43.95], [0.0, 0.14, 42.9], [2.0, 0.34, 42.62], [2.0, 1.84, 41.6], [0.0, 3.37, 41.43], [2.0, 4.79, 41.19], [0.0, 1.97, 39.35], [2.0, 0.56, 39.11], [0.0, 4.67, 38.93], [0.0, 3.17, 37.92], [2.0, 2.96, 37.64], [0.0, 1.28, 36.59], [0.0, 4.06, 36.05], [0.0, 0.17, 35.15], [2.0, 2.97, 34.98], [2.0, 0.03, 34.9], [0.0, 1.59, 33.81], [0.01, 4.41, 33.37], [2.0, 2.86, 32.25], [2.0, 0.14, 32.23], [0.01, 2.98, 32.04], [0.0, 1.21, 31.19], [0.0, 4.09, 30.57], [2.0, 0.15, 29.55], [0.01, 0.41, 29.28], [0.01, 2.02, 28.54], [2.0, 3.45, 28.34], [0.01, 4.91, 27.75]], "relaxed_positions_A": [[1.99, 3.24, 8.47], [3.99, 4.36, 7.84], [0.0, 5.63, 9.9], [2.0, 1.41, 10.01], [2.0, 2.83, 12.0], [0.0, 4.25, 11.96], [0.0, 0.0, 13.97], [2.0, 1.41, 13.97], [2.0, 2.82, 15.97], [0.0, 4.23, 15.97], [0.0, 0.0, 17.97], [2.0, 1.41, 17.97], [2.0, 2.82, 19.96], [0.0, 4.23, 19.96], [0.0, 5.63, 21.97], [2.0, 1.39, 21.93], [2.0, 2.8, 23.91], [0.0, 4.22, 23.98], [0.0, 0.12, 25.87], [2.0, 1.46, 25.92], [2.0, 1.96, 52.68], [0.01, 0.61, 52.0], [2.0, 4.81, 52.29], [2.01, 3.24, 51.4], [0.0, 3.06, 51.03], [2.0, 1.28, 50.0], [2.0, 4.08, 49.44], [2.01, 0.17, 48.54], [0.01, 2.98, 48.39], [0.0, 0.06, 48.31], [2.0, 1.62, 47.21], [2.0, 4.43, 46.77], [0.0, 2.88, 45.67], [0.0, 0.17, 45.6], [2.0, 3.02, 45.43], [2.0, 1.26, 44.53], [2.0, 4.13, 43.98], [0.0, 0.16, 42.94], [2.0, 0.36, 42.65], [2.0, 1.87, 41.64], [0.0, 3.4, 41.47], [2.0, 4.81, 41.23], [0.0, 2.0, 39.38], [2.0, 0.58, 39.15], [0.0, 4.7, 38.97], [0.0, 3.19, 37.96], [2.0, 2.98, 37.67], [0.0, 1.31, 36.63], [0.0, 4.08, 36.08], [0.0, 0.2, 35.18], [2.0, 2.99, 35.01], [2.0, 0.05, 34.94], [0.0, 1.62, 33.84], [0.01, 4.43, 33.41], [2.0, 2.88, 32.3], [2.0, 0.15, 32.25], [0.0, 3.0, 32.07], [0.0, 1.24, 31.21], [0.0, 4.13, 30.62], [2.0, 0.16, 29.58], [0.0, 0.41, 29.3], [0.0, 2.03, 28.57], [2.0, 3.44, 28.3], [0.0, 4.92, 27.77]], "largest_force_eV_per_A": 0.072}, "run_times": ["structure search with the learned potential PET-MAD and D3 (64 atoms): 137 s on 16 vCPUs (AMD EPYC).", "r²SCAN+rVV10 potentials and edges of a bulk crystal in our DFT code, 2 runs (2 to 22 atoms): 5 to 8 s each on 16 vCPUs (AMD EPYC, Intel Xeon).", "HSE06 band edges of a bulk crystal in our DFT code (2 atoms): 6 s on 16 vCPUs (AMD EPYC).", "HSE06 band edges of a bulk crystal in our DFT code (22 atoms): 18 s on 60 vCPUs (AMD EPYC).", "r²SCAN+rVV10 relaxation of a slab in our DFT code, 3 runs (20 to 64 atoms): 17 to 495 s each on 16 vCPUs (AMD EPYC, Intel Xeon).", "r²SCAN+rVV10 single point of a slab in our DFT code, 3 runs (20 to 64 atoms): 9 to 75 s each on 16 vCPUs (AMD EPYC, Intel Xeon)."]}